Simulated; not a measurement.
{"formula": "La11Y5O24", "space_group": "C2", "property": "a calculation that gave no result", "of": {"calculation": "a switching path"}, "method": {"name": "a switching path, for the crystal as relaxed in r²SCAN", "program": "The DFT code for the ground state"}, "notes": ["The remaining notes are on the crystal's structure and ground state.", "The gap in r²SCAN is typically 20 to 30% too narrow, by our tests."], "structure": {"cell": {"a": 15.718, "b": 11.13, "c": 11.132, "beta": 134.73}, "sites": [["La", "2a", 0, 0, 0], ["La", "2a", 0, 0.4984, 0], ["La", "2b", 0, 0.937, 0.5], ["La", "4c", 0.2164, 0.4661, 0.4687], ["La", "4c", 0.22, 0.9683, 0.9707], ["La", "4c", 0.2474, 0.7151, 0.7157], ["La", "4c", 0.2494, 0.2198, 0.779], ["Y", "2b", 0, 0.4321, 0.5], ["Y", "4c", 0.0005, 0.2191, 0.7487], ["Y", "4c", 0.0018, 0.7154, 0.7498], ["O", "4c", 0.0895, 0.5838, 0.4798], ["O", "4c", 0.0953, 0.8442, 0.9792], ["O", "4c", 0.0965, 0.0921, 0.7115], ["O", "4c", 0.0962, 0.3439, 0.2123], ["O", "4c", 0.1237, 0.3587, 0.7713], ["O", "4c", 0.1267, 0.0831, 0.2828], ["O", "4c", 0.1263, 0.8492, 0.4712], ["O", "4c", 0.1269, 0.5836, 0.974], ["O", "4c", 0.1284, 0.3151, 0.5094], ["O", "4c", 0.1344, 0.1244, 0.0101], ["O", "4c", 0.1348, 0.6225, 0.2612], ["O", "4c", 0.1353, 0.8141, 0.7584]], "relaxed_in": "r²SCAN", "starting_structure": "a guess, made by putting other elements into another crystal's structure, and relaxing or resizing it with learned potentials"}, "ground_state": {"method": "r²SCAN", "program": "dft", "energy_above_hull_meV_per_atom": 26, "magnetic_order": "none"}, "notes_on_the_results": {"notes": ["The polarisation would be the change from a reference, a non-polar structure halfway to the reversed crystal, and each near one that DFT was given couldn't be relaxed, or changed too far as it relaxed. The search went on to far references, which take a large shear, or a shift of over 1.2 Å for some atom or 0.56 Å as a root mean square. Their paths' values are printed only for comparison, since a real crystal may well not switch by so long a route. A far one, in space group C2/m, lies 300 meV per atom above the crystal. Its unrelaxed path's barrier is 300 meV per atom, and it carries 38.3 μC/cm². A far one, in space group P-1, lies 0.7 meV per atom below the crystal. Its unrelaxed path's barrier is 377 meV per atom from the crystal's side and 377 from that lower structure's, and it carries 0.4 μC/cm². Of four far references that were found, DFT was given only the two that a learned potential, PET-OMat, chose after relaxing each itself. No value here is the potential's."]}, "run_times": {"this_calculation": ["r²SCAN relaxation, 8 runs (40 atoms): from 12 s (18 k-points, 2 steps) to 39 s (72 k-points, 2 steps) on 16 vCPUs (AMD EPYC), summing to 3.2 min.", "r²SCAN single point, 3 runs (40 atoms): from 19 s (60 k-points) to 41 s (4×4×4 k-mesh) on 16 vCPUs (AMD EPYC), summing to 94 s.", "The learned potential PET-OMat, screening of polarisation-switching paths (40 atoms, 4 paths): 45 s on 4 vCPUs (Intel Xeon).", "r²SCAN single point with band energies, 4 runs (40 atoms): from 18 s (16 k-points, bands at 5 k-points) to 53 s (18 k-points, bands at 80 k-points) on 16 vCPUs (AMD EPYC), summing to 2.3 min.", "r²SCAN single point with Berry-phase polarisation, 21 runs (40 atoms, 3×3×3 k-mesh): 1.8 to 4.4 min each on 16 vCPUs (AMD EPYC), summing to 57 min.", "Together these used 17 vCPU-hours."]}}